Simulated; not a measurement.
{"formula": "Na4Sr2GeP4", "space_group": "Cc", "property": "effective masses", "method": {"name": "r²SCAN+rVV10 without spin–orbit coupling or phonons, as the bare bands' conductivity masses, averaged over each edge's carriers at 300 K", "program": "The DFT code and BoltzTraP2 26.3.1", "known_error": "In our tests against HSE06 with spin–orbit coupling, r²SCAN's mean masses were 8% off for the electrons of 12 semiconductors and 13% off for the holes of nine, which were mostly too light."}, "notes": ["A carrier's mass is the harmonic mean over directions.", "The distance to the next band is the least at one k-point, among the states within 0.1 eV of the edge."], "caution": "The crystal's structure or ground state is in some doubt; see the notes after the results.", "values": {"electron_mass_mₑ": 0.3, "electron_masses_by_direction_mₑ": {"at 3° from the normal to the bc plane": 0.24, "along b": 0.25, "at 3° from c": 0.52}, "electron_density_of_states_mass_mₑ": 0.29, "effective_density_of_conduction_states_at_300_K_per_cm3": 4e+18, "conduction_bottom_at": "Γ", "distance_to_the_next_conduction_band_eV": 0.88, "hole_mass_mₑ": 0.91, "hole_masses_by_direction_mₑ": {"at 12° from the normal to the ab plane": 0.45, "at 12° from a": 1.8, "along b": 2.1}, "hole_density_of_states_mass_mₑ": 1.0, "effective_density_of_valence_states_at_300_K_per_cm3": 2.7e+19, "valence_top_at": "Γ", "distance_to_the_next_valence_band_eV": 0.07}, "structure": {"cell": {"a": 9.296, "b": 16.093, "c": 7.266, "beta": 90.8}, "sites": [["Na", "4a", 0, 0.0709, 0], ["Na", "4a", 0.0849, 0.4235, 0.5362], ["Na", "4a", 0.0866, 0.2353, 0.6991], ["Na", "4a", 0.301, 0.3544, 0.0238], ["Sr", "4a", 0.0056, 0.2604, 0.1966], ["Sr", "4a", 0.2892, 0.0252, 0.6933], ["Ge", "4a", 0.3004, 0.1676, 0.312], ["P", "4a", 0.006, 0.4054, 0.9198], ["P", "4a", 0.0837, 0.0968, 0.4041], ["P", "4a", 0.2908, 0.3056, 0.4118], ["P", "4a", 0.2931, 0.1629, 0.9843]], "relaxed_in": "r²SCAN+rVV10", "starting_structure": "a guess, made by putting other elements into another crystal's structure, and relaxing or resizing it with learned potentials"}, "ground_state": {"method": "r²SCAN+rVV10", "program": "dft", "energy_above_hull_meV_per_atom": 0, "magnetic_order": "none"}, "notes_on_the_results": {"notes": ["The remaining notes are on the crystal's structure and ground state.", "At its size, the gap in r²SCAN+rVV10 is typically 20 to 40% too narrow, by our tests, and can be under half the real one."]}, "run_times": {"this_property": ["r²SCAN+rVV10 single point with band energies, 6 runs (22 atoms, 48 k-points): from 12 s (bands at 39 k-points) to 98 s (bands at 320 k-points) on 16 vCPUs, summing to 5.8 min.", "BoltzTraP2, band interpolation and Boltzmann transport (22 atoms, 7 bands, 629 irreducible k-points): 15 s on 4 vCPUs (Intel Xeon).", "Together these used 94 vCPU-minutes."]}}